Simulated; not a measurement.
{"property": "local vibrational modes of a defect", "host": "monoclinic ZrO₂", "formula": "ZrO2", "defect": "Si on a site of Zr paired with a vacancy of Zr", "symbol": "Si_Zr–v_Zr", "charge": "-4", "space_group_of_the_host": "P2_1/c", "series": ["Local modes of Si on a site of Zr paired with another defect, in monoclinic ZrO₂", "Local modes of Si_Zr–v_Zr in monoclinic ZrO₂, by charge", "Local modes of Si_Zr–v_Zr(-4) across hosts"], "method": "Every value is calculated by DFT, and not measured, in the plane-wave PAW program VASP 6.6.1, and is in the meta-GGA r²SCAN unless it's under another method's name. The cell has 72 sites, on the lattice of r²SCAN in our DFT code, with one mean-value k-point, a cutoff of 500 eV and the PAW files O_GW_new, Si and Zr_sv_GW. Its charge has a uniform background, and its forces no correction for that. Each run began with a rough one in PBEsol, from neutral atoms, whose mismatch in charge can set off a BRMIX warning there. The form and spin that it starts from were the lowest at this charge in HSE06, in a search of many sites, shapes and spins in our DFT code, on an earlier build, in which this charge is stable for some Fermi levels. That leaves out states whose carrier spreads into the host's bands. Such a search misses a lower form in about 4% of cases. r²SCAN relaxed that start, and moved the light atom (Si#1) by ±0.02 Å along three axes. The other force constants began as the perfect supercell's in r²SCAN, with guessed springs for new bonds. Those that a local mode needs were then calculated, by further moves along it, until at least 95% of it lay along calculated moves. That analysis is by our own code. To compare methods, the screened hybrid HSE06 and the GGAs PBEsol and RPBE were each set to relax the defect in that cell, and to move it there along the highest of those modes, up to three (only the highest of a degenerate set), allowing for a small change in their shape. All keep that one lattice. Each method's own would change its values. There is no dispersion term, spin–orbit coupling, temperature or zero-point expansion of the lattice.", "lab_check": "For modes of heavier atoms, r²SCAN passed a check against 45 measured lines in semiconductors, with none in an oxide. It found no mode for one. Its harmonic values of the rest were 2.0% off on average and 9% at worst, and its changes between defects in one host were 8% off, with the right sign in 269 of the 270 that were over 3%. HSE06 was about 2% off, and PBEsol and RPBE 3 to 4% too low. Over both H and heavier atoms, 45 isotope shifts were 4.6% off. Most of the measured lines were read in abstracts, reviews and tables, and no mode in a gap of the host's bands was among them.", "known_error": "In 95 defects in oxides, nitrides and other crystals with wide gaps, a cell of about twice this size changed local modes by 0.5% on average and 2.6% at most, but for one that relaxed otherwise. A 2×2×2 k-mesh changed those of about 120 defects by 0.2% on average and 3% at most. Harder PAW files at 950 eV changed 115 defects' modes by 0.5% on average and 7% at most. Moving every atom changed three defects' by at most 0.2%. A mode near a band's edge can count as local in one cell and not in another, and one can be missed if it's weakly localised, above all in a gap, or if it lies mostly on a displaced neighbour. Under 1,000 cm⁻¹ HSE06's values, which come from its forces, are now and then rough. ", "definitions": "A local mode here lies outside the perfect crystal's phonon bands (over 1% above their top, or in a gap and 2.5% clear of them), and has at least 30% of its kinetic energy on the light atoms and their neighbours. The defect's other atoms may have modes of their own, which are given apart, and only where they were calculated and lie over 2% above the bands. The point group is that of the atoms within about 3 Å of the defect, to 0.05 Å. Modes that it makes degenerate are given as one, at their mean, since the cell's shape and its k-points can split them, and can lower the point group too. Wavenumbers are harmonic unless they're called anharmonic, and are for each element's commonest isotope. Whether a mode shows in infrared absorption or Raman scattering isn't calculated. A light atom's force constants and own wavenumbers are with every other atom held, along its three principal axes, and aren't lines of a spectrum. Its quartiles are those of the wavenumbers among which its kinetic energy along that axis is shared once all atoms move. Inside the host's bands these are rough, since they rest mostly on the perfect crystal's force constants, and are no sharp lines. A small v is a vacancy.", "structure_in_r²SCAN": {"shape": "One Si lies between the sites, with 4 O at 1.58 to 1.70 Å and 1 Zr at 2.86 Å. A 7-fold site of Zr is empty, 1.97 Å from the Si. A 7-fold site of Zr is empty, 1.89 Å from the Si. The two empty sites are 3.35 Å apart.", "point_group": "C1", "atoms_Å": {"Si#1": "0.000 0.000 0.000", "O#2": "-0.139 -1.483 0.524", "O#3": "0.953 0.243 -1.242", "O#4": "0.423 1.023 1.227", "O#5": "-1.565 0.619 -0.266", "Zr#6": "-1.298 2.276 1.147"}, "largest_force_left_eV/Å": 0.008}, "electrons_in_r²SCAN": {"net_spin_μB": 0, "least_gap_within_one_spin_at_the_k_point_eV": 4.34, "energies_of_other_net_spins_above_it_unrelaxed_eV": {"2 μB": 4.35}}, "top_of_the_host's_phonon_bands_in_r²SCAN": "806 cm⁻¹, from the force constants of a perfect cell of 144 sites. Those lack the long-range field of the longest longitudinal optical waves, which may lie higher, or in a gap. Without that field a gap among the optical bands can also close, and a mode in it then isn't listed.", "local_modes": [{"r²SCAN_wavenumber_cm⁻¹": 1078, "degeneracy": 1, "lies": "34% above the host's phonon bands", "motion": "It mainly stretches O#2–Si#1.", "shares_of_its_kinetic_energy": {"O#2": 0.49, "Si#1": 0.37, "O#3": 0.11}, "moves_for_a_longest_of_1": {"Si#1": "0.22 0.51 -0.36", "O#2": "-0.15 -0.93 0.33", "O#3": "-0.29 -0.08 0.37"}, "changes_of_bonds_with_those_moves": {"Si#1–O#2": 1.61, "Si#1–O#3": -0.96, "Si#1–O#4": -0.11, "Si#1–Zr#6": -0.17}, "isotopes_in_r²SCAN": [{"change": "³⁰Si in place of ²⁸Si at Si#1", "wavenumber_cm⁻¹": 1065, "shift_cm⁻¹": -13.3}, {"change": "¹⁸O in place of ¹⁶O at O#2", "wavenumber_cm⁻¹": 1056, "shift_cm⁻¹": -22.6}], "by_method_cm⁻¹": {"r²SCAN": 1078, "HSE06": 1086, "PBEsol": 1052, "RPBE": 1052}, "methods'_range_as_%_of_their_mean": 3.2}, {"r²SCAN_wavenumber_cm⁻¹": 1018, "degeneracy": 1, "lies": "26% above the host's phonon bands", "motion": "It mainly stretches O#3–Si#1.", "shares_of_its_kinetic_energy": {"O#3": 0.56, "O#2": 0.21, "Si#1": 0.2}, "moves_for_a_longest_of_1": {"Si#1": "-0.26 0.18 0.32", "O#2": "-0.13 -0.56 0.20", "O#3": "0.62 0.26 -0.74"}, "changes_of_bonds_with_those_moves": {"Si#1–O#2": 0.65, "Si#1–O#3": 1.37, "Si#1–O#4": -0.28, "Si#1–O#5": -0.21, "Si#1–Zr#6": -0.42}, "isotopes_in_r²SCAN": [{"change": "³⁰Si in place of ²⁸Si at Si#1", "wavenumber_cm⁻¹": 1011, "shift_cm⁻¹": -6.7}, {"change": "¹⁸O in place of ¹⁶O at O#3", "wavenumber_cm⁻¹": 984, "shift_cm⁻¹": -34.1}], "by_method_cm⁻¹": {"r²SCAN": 1018, "HSE06": 1029, "PBEsol": 996, "RPBE": 990}, "methods'_range_as_%_of_their_mean": 3.9}, {"r²SCAN_wavenumber_cm⁻¹": 869, "degeneracy": 1, "lies": "8% above the host's phonon bands", "motion": "It mainly stretches O#4–Si#1.", "shares_of_its_kinetic_energy": {"O#4": 0.63, "Si#1": 0.22, "O#5": 0.04, "O#2": 0.02}, "moves_for_a_longest_of_1": {"Si#1": "-0.04 -0.31 -0.32", "O#2": "-0.07 -0.15 0.06", "O#3": "0.11 0.10 -0.10", "O#4": "0.28 0.59 0.76", "O#5": "-0.24 0.11 -0.03"}, "changes_of_bonds_with_those_moves": {"Si#1–O#4": 1.44, "Si#1–O#5": 0.3, "Si#1–Zr#6": 0.36}, "isotopes_in_r²SCAN": [{"change": "³⁰Si in place of ²⁸Si at Si#1", "wavenumber_cm⁻¹": 863, "shift_cm⁻¹": -6.5}, {"change": "¹⁸O in place of ¹⁶O at O#4", "wavenumber_cm⁻¹": 839, "shift_cm⁻¹": -29.9}], "by_method_cm⁻¹": {"r²SCAN": 869, "HSE06": 880, "PBEsol": 850, "RPBE": 848}, "methods'_range_as_%_of_their_mean": 3.7}], "light_atoms_in_r²SCAN": [{"atom": "Si#1", "neighbours_Å": {"O#2": 1.579, "O#3": 1.585, "O#4": 1.653, "O#5": 1.704, "Zr#6": 2.86}, "principal_axes": [{"axis": "0.41 0.70 -0.59", "force_constant_eV/Å²": 59.9, "own_wavenumber_cm⁻¹": 763, "quartiles_cm⁻¹": [430, 570, 1080]}, {"axis": "0.40 -0.71 -0.58", "force_constant_eV/Å²": 46.6, "own_wavenumber_cm⁻¹": 673, "quartiles_cm⁻¹": [400, 560, 870]}, {"axis": "0.82 0.00 0.57", "force_constant_eV/Å²": 27.4, "own_wavenumber_cm⁻¹": 516, "quartiles_cm⁻¹": [280, 380, 700]}]}], "bonds_by_method_Å": {"mean from Si#1 to O#2 and O#3": {"r²SCAN": 1.582, "HSE06": 1.58, "PBEsol": 1.592, "RPBE": 1.594}}, "host_crystal": {"primitive_cell_Å": ["5.1534 0.0000 -0.0098", "0.0000 5.2249 0.0000", "-0.8617 0.0000 5.2606"], "supercell_matrices": {"72 sites": [[-1, 1, 1], [-1, -1, 1], [1, 0, 2]]}}, "run_times": ["r²SCAN relaxation, force constants and local modes, in VASP, in the small cell (71 atoms): 3,046 s on 16 vCPUs (AMD EPYC).", "HSE06 relaxation and displacements, in VASP, in the small cell (71 atoms): 5,187 s on 32 vCPUs (Intel Xeon).", "PBEsol relaxation and displacements, in VASP, in the small cell (71 atoms): 902 s on 16 vCPUs (AMD EPYC).", "RPBE relaxation and displacements, in VASP, in the small cell (71 atoms): 796 s on 16 vCPUs (AMD EPYC).", "r²SCAN single point at another spin, in VASP, in the small cell (71 atoms): 182 s on 16 vCPUs (AMD EPYC)."]}